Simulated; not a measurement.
{"subject": "a clean grain boundary", "material": "CoSi2 (fluorite)", "boundary": "Σ43 (335)[1-10] symmetric tilt boundary", "method": "Plane-wave PAW DFT in our DFT code, at 0 K, without vibrations or spin–orbit coupling. The cell is a periodic bicrystal of 180 atoms, with two equivalent boundaries about 12 Å apart. r²SCAN relaxed its atoms (to 0.01 eV/Å, from a shaken start in place of the program's test for saddles) and its third vector, with the other two held at r²SCAN's bulk lattice. The boundary's energy is the bicrystal's excess over the perfect crystal, on the same k-points in the plane. The work of separation is the energy to part one boundary into two faces in the same repeat, so it has no plastic work and no larger reconstruction. The faces are as the cut leaves them, and may keep part of the boundary. They may also be rough, or rebuild within that repeat as they relax. r²SCAN relaxed the faces on a coarser mesh, and their energy is on the bicrystal's. The values in PBEsol and RPBE are single points on r²SCAN's structures, scaled evenly to each method's own bulk volume. The bicrystal's mesh has 36 k-points, a Gaussian smearing of 0.15 eV is extrapolated to none, and the smooth cutoff's middle is 510 eV in r²SCAN, 450 eV in PBEsol and 450 eV in RPBE. The search for lower electronic states was on for these energies.", "search": "Potentials only proposed the structures. 2,428 trials, many with annealing, varied the grains' slide and the boundary's number of atoms, in repeats of up to 2 coincidence cells, at the crystal's own composition. Most ran on the learned potential NEP89, and the learned potential PET-MAD ranked the best. The first two searches, which were independent, ended on the same energy. r²SCAN relaxed 6 candidates, and this is the lowest that ended soundly, or the simplest within 0.003 J/m² plus 0.7% of it. The cut is the weakest that the potential found in 441 trials. It tried flat and wavy cuts, and others from annealing which side each atom goes to, on a fitted count of broken bonds.", "lab_check": "Our energies of conducting compounds' boundaries have no lab check, as we found no usable measurement.", "our_tests": "These are of samples from all our crystals. Of 62 boundaries searched again, about three times as long and from other seeds, 4 fell by 3 to 5% in energy and no other by over 1%. In 30, grains 1.7 times as thick changed the energy by 1.3% on average (at most 6.5%), and the excess volume by 0.03 Å (10% of its mean). Relaxing 13 again, with no symmetry and the program's own tolerances and test for saddles, left 12 within 0.5%, while one grain of the other transformed. On six, VASP's r²SCAN was within 3% of our DFT code's in the work of separation, and in the energy within 4%, or 0.003 J/m² for a twin of 0.02.", "doubts": ["Its work of separation is an upper bound, as a larger repeat or a further search may find a weaker cut.", "Some of these results are doubtful; see the notes after them."], "geometry": {"relation": "The upper grain is the lower one turned by 180° about the boundary's normal.", "disorientation_deg": 60.8, "lower_grain's_directions": {"x": "[1-10]", "y": "[55-6]"}, "r²SCAN_lattice_constants_A": [5.316, 5.316, 5.316], "in_series": ["symmetric tilt about [1-10], at 80.6° (the tilt angle, which is 0° on (001))"]}, "boundary_energy_J_m2": {"r²SCAN": 1.185, "PBEsol": 1.052, "RPBE": 0.946}, "work_of_separation_J_m2": {"r²SCAN": 2.74, "PBEsol": 2.98, "RPBE": 2.16}, "agreement": "The methods agree on the sign of the boundary's energy, and span 20% of r²SCAN's value. The methods agree on the sign of the work of separation, and span 30% of r²SCAN's value.", "r²SCAN_plain_faces": {"about": "r²SCAN relaxed the perfect crystal's slab, 14 Å thick or more and in its smallest repeat, at the flat cut on this plane that the potential found weakest. Where the grains' planes differ, it's the mean of their two slabs. The work to those faces is the work of that cleaving less the boundary's energy.", "work_of_cleaving_the_perfect_crystal_J_m2": 4.05, "work_of_separation_to_those_faces_J_m2": 2.86}, "r²SCAN_form": {"about": "A bond joins unlike atoms within 2.88 Å, so any between like atoms go uncounted. An atom is disturbed if its nearest shells, of twelve or more atoms, lie, as a root mean square, over a tenth of the shortest bond from their places in either grain. A hole's radius is the distance from its middle to the nearest nucleus. Counts are for one boundary.", "excess_volume_A3_per_A2": 0.1, "repeat_in_coincidence_cells": 2, "repeat's_area_A2": 92.6, "the_boundary's_plane_is": "no mirror or glide plane", "disturbed_atoms_per_nm2": 55.1, "net_bonds_missing_per_nm2": 5.4, "bonds_cut_in_separation_per_nm2": 20.5, "shortest_distances_A": {"bicrystal": {"Co–Co": 2.55, "Co–Si": 2.2, "Si–Si": 2.33}, "bulk": {"Co–Co": 3.76, "Co–Si": 2.3, "Si–Si": 2.66}}, "roomiest_hole's_radius_A": {"bicrystal": 2.29, "bulk": 2.3}}, "r²SCAN_sites": {"about": "The 12 most disturbed of the boundary's unlike sites, and then the bulk's.", "columns": ["element", "height_over_the_boundary_A", "in_each_repeat", "bonds", "shortest_bond_A", "mean_bond_A", "voronoi_volume_A3", "bader_charge_e"], "rows": [["Co", -0.74, 1, 6, 2.26, 2.34, 12.9, -0.49], ["Si", 0.16, 1, 3, 2.28, 2.31, 14.1, 0.15], ["Co", -0.26, 1, 7, 2.29, 2.34, 12.7, -0.65], ["Co", 0.38, 1, 8, 2.32, 2.41, 11.5, -0.54], ["Si", -0.43, 1, 2, 2.24, 2.29, 14.7, 0.1], ["Co", 0.38, 1, 8, 2.29, 2.4, 11.5, -0.55], ["Si", 0.31, 1, 3, 2.24, 2.36, 14.5, 0.24], ["Si", -1.11, 1, 4, 2.26, 2.29, 12.9, 0.4], ["Si", -0.5, 1, 3, 2.23, 2.29, 14.5, 0.31], ["Si", 0.8, 1, 5, 2.28, 2.37, 14.0, 0.32], ["Si", -1.37, 1, 4, 2.24, 2.3, 12.8, 0.48], ["Si", 0.71, 1, 4, 2.29, 2.39, 15.1, 0.28], ["Co", "bulk", null, 8, 2.3, 2.3, 10.6, -1.16], ["Si", "bulk", null, 4, 2.3, 2.3, 13.5, 0.58]]}, "r²SCAN_other_forms": [{"repeat_in_coincidence_cells": 1, "boundary_energy_J_m2": 1.197, "excess_volume_A3_per_A2": 0.13}, {"repeat_in_coincidence_cells": 2, "boundary_energy_J_m2": 1.24, "excess_volume_A3_per_A2": 0.16}], "r²SCAN_structure": {"about": "The relaxed bicrystal, in Cartesian Å. One boundary lies at z = 12.25, and the other at about 0.", "cell": [[7.517, 0.0, 0.0], [-1.879, 12.324, 0.0], [0.0, 0.0, 24.507]], "atoms": ["Si 0.20 6.73 0.16", "Si 4.88 6.80 0.31", "Si 0.94 11.05 0.37", "Co 6.55 1.21 0.38", "Si 4.71 11.09 0.38", "Co 2.80 1.18 0.38", "Si 2.76 3.45 0.71", "Si 6.57 3.48 0.80", "Co 2.84 10.23 1.42", "Co -0.94 10.27 1.45", "Si 4.71 0.21 1.60", "Si 0.95 0.24 1.61", "Si 2.90 7.95 1.61", "Si -0.92 8.08 1.77", "Si 1.02 4.79 2.15", "Si 4.81 4.90 2.25", "Co 0.98 7.00 2.29", "Co 4.77 7.12 2.53", "Si 0.99 9.44 2.56", "Si 4.70 9.48 2.61", "Si 2.85 1.66 2.72", "Si 6.60 1.65 2.73", "Co 2.92 3.96 2.97", "Co 6.66 3.93 3.03", "Si 2.85 6.23 3.45", "Si -0.87 6.20 3.48", "Si 2.85 10.84 3.72", "Si -0.91 10.86 3.73", "Co 4.72 0.80 3.78", "Co 0.98 0.83 3.80", "Si 4.76 3.07 4.09", "Si 1.02 3.10 4.11", "Si 0.99 7.68 4.57", "Si 4.73 7.71 4.70", "Co 0.97 9.97 4.75", "Co 4.73 10.01 4.80", "Si 0.97 12.29 4.87", "Si 4.74 12.31 4.87", "Si 2.87 4.50 5.30", "Si 6.65 4.50 5.32", "Co -0.86 6.82 5.63", "Co 2.82 6.81 5.63", "Si -0.90 9.13 5.81", "Si 2.85 9.12 5.82", "Si 4.74 1.34 6.06", "Si 0.98 1.36 6.07", "Co 4.76 3.63 6.30", "Co 1.00 3.67 6.35", "Si 4.75 5.92 6.55", "Si 0.97 5.96 6.68", "Si 0.98 10.51 7.00", "Si 4.74 10.53 7.03", "Co 2.86 0.48 7.10", "Co 6.62 0.51 7.13", "Si 2.88 2.77 7.29", "Si 6.63 2.79 7.32", "Si 2.80 7.40 7.82", "Si -0.89 7.39 7.83", "Co -0.89 9.67 8.08", "Co 2.85 9.67 8.08", "Si 2.87 11.97 8.16", "Si -0.90 11.97 8.16", "Si 4.74 4.21 8.50", "Si 0.98 4.24 8.56", "Co 4.69 6.53 8.73", "Co 0.96 6.58 9.01", "Si 4.74 8.83 9.04", "Si 0.98 8.85 9.11", "Si 2.87 0.98 9.32", "Si 6.62 1.02 9.33", "Co 2.87 3.29 9.53", "Co 6.61 3.36 9.59", "Si 2.90 5.56 9.72", "Si 6.54 5.65 9.73", "Si -0.87 10.15 10.29", "Si 2.90 10.13 10.32", "Si 4.76 2.41 10.40", "Si 1.00 2.44 10.41", "Co 4.76 0.15 10.46", "Co 0.98 0.18 10.46", "Si 4.60 7.14 10.89", "Si 1.64 7.20 11.14", "Si 0.98 11.59 11.30", "Si 4.74 11.56 11.31", "Co 4.85 9.29 11.46", "Co 1.02 9.33 11.49", "Co -0.59 7.14 11.51", "Si 2.94 3.37 11.76", "Si 6.73 3.42 11.82", "Co 3.16 5.67 11.99", "Si 5.44 5.59 12.42", "Si 0.76 5.53 12.56", "Si 4.69 1.27 12.62", "Co -0.91 11.12 12.63", "Si 0.93 1.23 12.63", "Co 2.84 11.14 12.64", "Si 2.88 8.88 12.97", "Si -0.93 8.84 13.05", "Co 2.79 2.10 13.68", "Co 6.58 2.05 13.71", "Si 0.93 12.12 13.86", "Si 4.69 12.09 13.86", "Si 2.74 4.37 13.87", "Si 6.56 4.25 14.02", "Si 4.62 7.54 14.41", "Si 0.83 7.43 14.50", "Co 4.65 5.32 14.55", "Co 0.87 5.20 14.78", "Si 4.65 2.89 14.81", "Si 0.94 2.85 14.86", "Si 2.79 10.66 14.97", "Si -0.96 10.68 14.98", "Co 2.72 8.37 15.22", "Co -1.02 8.40 15.28", "Si 2.79 6.10 15.71", "Si 6.50 6.12 15.73", "Si 2.79 1.48 15.97", "Si 6.55 1.47 15.98", "Co 0.91 11.52 16.03", "Co 4.66 11.49 16.05", "Si 0.88 9.26 16.34", "Si 4.61 9.23 16.36", "Si 4.65 4.65 16.83", "Si 0.91 4.61 16.95", "Co 4.67 2.35 17.01", "Co 0.91 2.31 17.05", "Si 4.67 0.04 17.12", "Si 0.90 0.01 17.13", "Si 2.77 7.82 17.56", "Si -1.01 7.83 17.57", "Co 6.50 5.51 17.88", "Co 2.81 5.52 17.89", "Si 6.54 3.20 18.06", "Si 2.79 3.20 18.07", "Si 0.90 10.98 18.32", "Si 4.65 10.96 18.33", "Co 0.88 8.69 18.55", "Co 4.64 8.65 18.60", "Si 0.89 6.40 18.80", "Si 4.66 6.36 18.94", "Si 4.66 1.81 19.25", "Si 0.90 1.79 19.28", "Co 2.78 11.84 19.36", "Co -0.98 11.81 19.38", "Si 2.76 9.56 19.54", "Si -0.99 9.53 19.58", "Si 2.83 4.93 20.08", "Si 6.53 4.94 20.08", "Co 6.53 2.65 20.33", "Co 2.79 2.65 20.34", "Si 2.77 0.36 20.41", "Si 6.54 0.36 20.42", "Si 0.90 8.11 20.75", "Si 4.66 8.08 20.82", "Co 0.95 5.80 20.99", "Co 4.67 5.74 21.27", "Si 0.90 3.50 21.29", "Si 4.66 3.47 21.37", "Si 2.77 11.34 21.57", "Si -0.99 11.30 21.58", "Co 2.77 9.03 21.78", "Co -0.97 8.96 21.84", "Si 2.74 6.77 21.98", "Si -0.91 6.67 21.98", "Si 6.51 2.18 22.55", "Si 2.74 2.19 22.57", "Si 0.88 9.92 22.65", "Si 4.64 9.89 22.66", "Co 0.88 12.18 22.71", "Co 4.66 12.15 22.72", "Si 1.04 5.19 23.14", "Si 4.00 5.13 23.39", "Si 4.66 0.74 23.55", "Si 0.89 0.76 23.57", "Co 0.79 3.04 23.71", "Co 4.62 2.99 23.74", "Co 6.23 5.18 23.77", "Si 2.70 8.96 24.01", "Si -1.10 8.90 24.08", "Co 2.48 6.65 24.24"]}, "notes_on_the_results": {"doubts": ["So one of another composition may be lower.", "The grains are distorted even in their middles (an atom's neighbours lie up to 0.13 Å from their places), so the two boundaries interact. ", "Its other forms may differ from it only in their grains' thickness."]}, "run_times": ["search for the boundary's low forms, on the learned potential NEP89 (in LAMMPS) and the learned potential PET-MAD, 4 runs: 1,060 to 1,277 s each on 16 vCPUs (AMD EPYC, Intel Xeon).", "r²SCAN relaxation of the bulk, in our DFT code (3 atoms): 19 s on 16 vCPUs (AMD EPYC).", "r²SCAN relaxation of one form of the boundary, with single points of it and of the perfect crystal, in our DFT code, 3 runs (90 atoms): 230 to 441 s each on 16 vCPUs (AMD EPYC).", "r²SCAN relaxation of one form of the boundary, with single points of it and of the perfect crystal, in our DFT code, 3 runs (180 to 186 atoms): 344 to 476 s each on 32 vCPUs (AMD EPYC).", "r²SCAN single points of the bicrystal and the perfect crystal, in our DFT code, 2 runs (180 to 186 atoms): 926 to 1,087 s each on 32 vCPUs (AMD EPYC).", "search for the weakest cut, on the learned potential PET-MAD (180 atoms): 262 s on 16 vCPUs (AMD EPYC).", "r²SCAN relaxation and single point of the cleaved cell, in our DFT code (180 atoms): 8,281 s on 32 vCPUs (AMD EPYC).", "search for the weakest cut, by annealing on broken bonds and then on the learned potential PET-MAD (180 atoms): 565 s on 16 vCPUs (Intel Xeon).", "r²SCAN relaxation and single point of the cleaved cell, in our DFT code, 2 runs (54 to 180 atoms): 38 to 212 s each on one H100.", "PBEsol relaxation of the bulk, in our DFT code (3 atoms): 15 s on 16 vCPUs (AMD EPYC).", "PBEsol single points of the bicrystal and the perfect crystal, in our DFT code (180 atoms): 1,421 s on 32 vCPUs (Intel Xeon).", "PBEsol single point of the cleaved cell, in our DFT code (180 atoms): 32 s on one H100.", "RPBE relaxation of the bulk, in our DFT code (3 atoms): 15 s on 16 vCPUs (AMD EPYC).", "RPBE single points of the bicrystal and the perfect crystal, in our DFT code (180 atoms): 304 s on 32 vCPUs (AMD EPYC).", "RPBE single point of the cleaved cell, in our DFT code (180 atoms): 34 s on one H100.", "r²SCAN single points of the bicrystal and the perfect crystal, in our DFT code (90 atoms): 1,416 s on 16 vCPUs (AMD EPYC).", "search for the perfect crystal's weakest flat cut, on the learned potential PET-MAD (54 atoms): 35 s on 8 vCPUs (AMD EPYC)."]}